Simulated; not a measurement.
{"material": "F-43m CuBr(110) on Fm-3m CaF₂(110)", "family": "junctions of semiconductors and insulators", "design": {"substrate": "CaF2", "film": "CuBr", "fit": 1}, "method": "One abrupt interface between two stoichiometric slabs in vacuum, at 0 K, with the film strained to the substrate. Indices are on the axes of each space group's standard setting. Each crystal was relaxed beforehand in r²SCAN+rVV10 in VASP. The learned potential PET-MAD ranked its faces and endings, and with D3 chose the arrangement, and but for magnetic metals and some other magnets set the film's thinning and inner displacements and each slab's far face, which DFT holds as they are. r²SCAN+rVV10 in our DFT code (PAW, 480 eV, dipole correction) relaxed up to 6 Å on each side of the interface, and the same atoms of each slab alone, for up to three pairs of endings. The values are those of the pair with the highest work of separation less the cost of its two cuts, which is the potential's less what the bare slabs gain in DFT. Band edges are those of the unstrained bulk crystals in HSE06, plus any spin–orbit shift from r²SCAN in VASP, lined up by the atoms' potentials in each slab's middle, and followed to the interface along any field there.", "check_against_measurements": {"summary": "The valence offsets were compared with published measurements on 103 pairs, whatever face was measured, and the conduction offsets on 40, many of them derived from measured gaps. They were 0.91 and 0.93 eV off (root mean square). Half of the valence offsets were within 0.38 eV, but 19 missed by over 1 eV, and the worst by 3.9 eV. Sorted afterwards, those with a face that is said to be made neutral by a partly filled plane, or with a warning of a field, did no better than predicting no change, and those with a gap of over 6 eV were about 1.2 eV off. The work and the dipole are unchecked. About a fifth of the library was added after this comparison: most of its magnets, ordered alloys and semimetals, every crystal of over 24 atoms, and those with Pr, Nd or a noble gas.", "properties": {"valence offset": {"bar": "missed, with a mean error in a change of 0.92 eV, against a bar of 0.35 and 1.76 for predicting no change", "least_change_taken_as_resolved": "0.95 eV"}, "conduction offset": {"bar": "missed, with a mean error in a change of 0.70 eV, against a bar of 0.35 and 1.42 for predicting no change", "least_change_taken_as_resolved": "0.95 eV"}}}, "known_limit": "Our DFT code often warns that a k-mesh, which is shifted off Γ, lacks the crystal's symmetry. For 107 bulk crystals with that warning, the HSE06 gaps were within 0.1 eV of VASP's. Its effect on the slabs is untested.", "warnings": ["Nothing tests how far the two crystals would react in time, or whether this interface could be grown. Other faces, endings or oxygen contents can give very different values."], "caution": "Some of these results are doubtful; see the notes after them.", "substrate": {"formula": "CaF2", "space_group": "Fm-3m", "lattice_lengths_A": [5.427, 5.427, 5.427], "face": "(110)", "cells_in_the_ending": 1, "outer_planes_before_relaxing": "CaF₂, CaF₂ at 1.9 Å", "on_the_relaxed_bare_face": "each element's outermost atom lies at a depth of 0.0 Å for F and 0.2 Å for Ca", "hse06_gap_eV": 9.49, "r2scan_rvv10_gap_without_spin_orbit_coupling_eV": 7.94, "spin_orbit_coupling_included": false, "bare_ionisation_energy_eV": 8.77, "bare_electron_affinity_eV": -0.72}, "film": {"formula": "CuBr", "space_group": "F-43m", "lattice_lengths_A": [5.624, 5.624, 5.624], "face": "(110)", "cells_in_the_ending": 1, "outer_planes_before_relaxing": "CuBr, CuBr at 2.0 Å", "on_the_relaxed_bare_face": "each element's outermost atom lies at a depth of 0.0 Å for Br and 1.3 Å for Cu", "note": "The lattice lengths are the unstrained crystal's, and the bare levels the strained film's.", "hse06_gap_eV": 2.19, "r2scan_rvv10_gap_without_spin_orbit_coupling_eV": 0.88, "spin_orbit_coupling_included": true, "bare_ionisation_energy_eV": 5.77, "bare_electron_affinity_eV": 3.59}, "fit": "1 cell of CuBr(110) on 1 of CaF₂(110), with [1-10] along [1-10], in 20.8 Å² and 54 atoms; the film is strained by −3.5% and −3.5% in the plane and +4.1% along its normal", "values": {"valence_offset_eV": 4.6, "conduction_offset_eV": -2.71, "work_of_separation_J_per_m2": 0.28, "shortest_distance_across_A": 2.08, "interface_dipole_eV": 1.6, "alignment": "straddling (type I), with the lower conduction edge in CuBr and the higher valence edge in CuBr"}, "standard_errors": {}, "definitions": {"valence_offset_eV": "The film's valence edge less the substrate's.", "conduction_offset_eV": "The film's conduction edge less the substrate's.", "work_of_separation_J_per_m2": "The energy to part the interface into two relaxed slabs, with the film still strained.", "shortest_distance_across_A": "The shortest distance between an atom of the substrate and one of the film.", "interface_dipole_eV": "How far joining raises the film's levels against the substrate's, from where a common vacuum level puts them."}, "search": ["the learned potential PET-MAD, with D3's dispersion, relaxed 32 placings, and has a work of separation of 0.41 J/m² for this one", "CaF₂ ends, before relaxing and in one cell of its face, in CaF₂, CaF₂ at 1.9 Å", "CuBr ends, before relaxing and in one cell of its face, in CuBr, CuBr at 2.0 Å"], "other_endings": [], "bonding": "shortest distance across 2.08 Å (Cu–F, the film's atom first); contacts within 1.17 times their covalent radii and 0.7 Å of both atoms' shortest: Cu–F 4.8 per nm² at 2.08 Å, Br–Ca 4.8 per nm² at 2.98 Å", "structure": {"cell_A": [[3.837, 0.0, 0.0], [0.0, 5.427, 0.0], [0.0, 0.0, 56.0]], "symbols": "Ca F F Ca F F Ca F F Ca F F Ca F F Ca F F Ca F F Ca F F Ca F F Ca F F Cu Br Cu Br Cu Br Cu Br Cu Br Cu Br Cu Br Cu Br Cu Br Cu Br Cu Br Cu Br", "substrate_atoms": 30, "positions_from_the_learned_potential_A": [[1.92, 2.71, 6.96], [0.0, 4.0, 6.78], [0.0, 1.43, 6.77], [0.0, 5.43, 8.63], [1.92, 1.35, 8.73], [1.92, 4.08, 8.73], [1.92, 2.71, 10.65], [0.0, 4.07, 10.62], [0.0, 1.35, 10.61], [0.0, 0.0, 12.54], [1.92, 1.36, 12.54], [1.92, 4.07, 12.54], [1.92, 2.71, 14.46], [0.0, 4.07, 14.46], [0.0, 1.36, 14.46], [0.0, 0.0, 16.38], [1.92, 1.36, 16.38], [1.92, 4.07, 16.38], [1.92, 2.71, 18.3], [0.0, 4.07, 18.3], [0.0, 1.36, 18.3], [3.84, 0.01, 20.18], [1.92, 1.36, 20.23], [1.92, 4.07, 20.27], [1.92, 2.7, 22.16], [3.84, 4.07, 22.24], [0.0, 1.37, 22.09], [3.84, 0.08, 23.97], [1.92, 1.3, 23.94], [1.92, 4.12, 24.36], [3.83, 0.01, 47.91], [1.91, 4.8, 49.23], [1.9, 3.87, 47.06], [3.82, 2.2, 46.92], [3.83, 0.54, 45.26], [1.91, 4.6, 44.77], [1.91, 3.15, 42.87], [3.82, 1.69, 42.87], [3.83, 0.44, 40.8], [1.91, 4.4, 40.8], [1.91, 3.15, 38.74], [3.82, 1.69, 38.74], [3.83, 0.44, 36.67], [1.91, 4.4, 36.67], [1.91, 3.15, 34.6], [3.82, 1.69, 34.6], [3.83, 0.44, 32.53], [1.91, 4.4, 32.53], [1.89, 3.23, 30.39], [3.81, 1.75, 30.52], [0.01, 0.48, 28.49], [1.93, 4.44, 28.34], [1.92, 3.22, 26.17], [0.0, 1.79, 26.48]], "relaxed_positions_A": [[1.92, 2.71, 6.96], [0.0, 4.0, 6.78], [0.0, 1.43, 6.77], [0.0, 5.43, 8.63], [1.92, 1.35, 8.73], [1.92, 4.08, 8.73], [1.92, 2.71, 10.65], [0.0, 4.07, 10.62], [0.0, 1.35, 10.61], [0.0, 0.0, 12.54], [1.92, 1.36, 12.54], [1.92, 4.07, 12.54], [1.92, 2.71, 14.46], [0.0, 4.07, 14.46], [0.0, 1.36, 14.46], [0.0, 0.0, 16.38], [1.92, 1.36, 16.38], [1.92, 4.07, 16.38], [1.92, 2.71, 18.3], [0.0, 4.07, 18.3], [0.0, 1.36, 18.3], [3.84, -0.0, 20.21], [1.92, 1.35, 20.2], [1.92, 4.06, 20.24], [1.92, 2.69, 22.16], [3.84, 4.07, 22.17], [-0.0, 1.37, 22.06], [3.84, 0.01, 23.96], [1.92, 1.17, 23.83], [1.92, 4.01, 24.25], [3.83, 0.09, 47.85], [1.91, 4.88, 49.17], [1.91, 3.96, 47.0], [3.83, 2.28, 46.86], [3.83, 0.63, 45.2], [1.91, 4.69, 44.71], [1.91, 3.24, 42.81], [3.83, 1.77, 42.81], [3.83, 0.53, 40.74], [1.91, 4.49, 40.74], [1.91, 3.24, 38.67], [3.83, 1.77, 38.67], [3.83, 0.53, 36.6], [1.91, 4.49, 36.6], [1.91, 3.24, 34.54], [3.83, 1.77, 34.54], [3.83, 0.53, 32.47], [1.91, 4.49, 32.47], [1.91, 3.31, 30.34], [3.83, 1.82, 30.44], [0.0, 0.55, 28.44], [1.92, 4.49, 28.25], [1.92, 3.25, 26.19], [-0.0, 1.78, 26.36]], "largest_force_eV_per_A": 0.06}, "notes_on_the_results": {"warnings": ["Alone, the slab of CuBr has rearranged, moving an atom of Cu by 1.2 Å. Its bare levels are that slab's, and the work is measured against it."]}, "run_times": ["structure search with the learned potential PET-MAD and D3 (54 atoms): 122 s on 16 vCPUs (Intel Xeon).", "r²SCAN+rVV10 potentials and edges of a bulk crystal in our DFT code, 2 runs (2 to 3 atoms): 6 to 9 s each on 16 vCPUs (AMD EPYC, Intel Xeon).", "HSE06 band edges of a bulk crystal in our DFT code, 2 runs (2 to 3 atoms): 5 to 6 s each on 16 vCPUs (AMD EPYC, Intel Xeon).", "r²SCAN+rVV10 relaxation of a slab in our DFT code, 3 runs (24 to 54 atoms): 21 to 556 s each on 16 vCPUs (AMD EPYC, Intel Xeon).", "r²SCAN+rVV10 single point of a slab in our DFT code, 3 runs (24 to 54 atoms): 14 to 89 s each on 16 vCPUs (AMD EPYC)."]}